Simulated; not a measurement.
{"series": "Paramagnetic Ge on a cation's site, where that cation's formal charge and the defect's charge add to +1, with S = 1/2", "what_changes": "the host or the site, and with them perhaps the atom that holds the spin", "about": "These values are gathered from the members' own records, and the series may have further members that aren't given here. A pair of members is compared in the methods that have both. The methods disagree on it if two put it in opposite orders, each by more than any stated margin, and it's otherwise too close to tell if one is within that margin. Signs are counted likewise. A percentage is null where the mean size is within the margin. Agreement between methods doesn't show that they're right.", "quantities": [{"quantity": "the isotropic hyperfine coupling of ⁷³Ge, in MHz", "methods_and_checks": ["These are calculated by DFT in VASP, in HSE06, a dielectric-dependent PBE0, r²SCAN and PBEsol, all at HSE06's static structure, with no spin–orbit coupling. Even in the hybrids, a small isotropic part can be off by tens of per cent or more for that reason, as each record's tests on radicals show. Each cell has one k-point. For the same spin density a coupling goes as 1/S. Against measured couplings, HSE06's median error in size was 7% for nuclei other than transition-metal guests' own, which passed our check, and 39% for those, which missed it: d³ and d⁵ ions were too small, and the d⁷ and d⁸ ions of Co, Ni and Cu too large."], "members": [{"member": "Ge_Al(-2) in α-Al₂O₃", "note": "never the lowest charge", "HSE06": 35.0, "DD-PBE0": 42.8, "PBEsol": -3.33}, {"member": "Ge_La(-2) in hexagonal La₂O₃", "note": "never the lowest charge", "HSE06": 46.4, "DD-PBE0": 46.7, "PBEsol": 28.9}]}, {"quantity": "the net spin in the space that is nearer to the guest than to any other atom, in electrons", "methods_and_checks": ["These are calculated by DFT in VASP, in HSE06, a dielectric-dependent PBE0, r²SCAN and PBEsol, all at HSE06's static structure, with no spin–orbit coupling. Even in the hybrids, a small isotropic part can be off by tens of per cent or more for that reason, as each record's tests on radicals show. Each cell has one k-point. For the same spin density a coupling goes as 1/S. Against measured couplings, HSE06's median error in size was 7% for nuclei other than transition-metal guests' own, which passed our check, and 39% for those, which missed it: d³ and d⁵ ions were too small, and the d⁷ and d⁸ ions of Co, Ni and Cu too large."], "members": [{"member": "Ge_Al(-2) in α-Al₂O₃", "note": "never the lowest charge", "HSE06": 0.553, "DD-PBE0": 0.558, "r²SCAN": 0.553, "PBEsol": 0.515}, {"member": "Ge_La(-2) in hexagonal La₂O₃", "note": "never the lowest charge", "HSE06": 0.498, "DD-PBE0": 0.492, "r²SCAN": 0.481, "PBEsol": 0.431}], "agreement": {"margin": 0.02, "all methods": {"on_each_member's_sign": {"agree": 2, "disagree": 0}, "on_each_pair's_order": {"agree": 1, "disagree": 0}}, "DD-PBE0 against HSE06": {"on_each_member's_sign": {"agree": 2, "disagree": 0}, "on_each_pair's_order": {"agree": 1, "disagree": 0}, "mean_difference": -0.0005, "mean_absolute_difference_as_percent_of_the_mean_size": 1.0, "mean_absolute_difference_in_changes_between_members_as_percent_of_their_mean_size": 20.0}, "r²SCAN against HSE06": {"on_each_member's_sign": {"agree": 2, "disagree": 0}, "on_each_pair's_order": {"agree": 1, "disagree": 0}, "mean_difference": -0.0085, "mean_absolute_difference_as_percent_of_the_mean_size": 1.6, "mean_absolute_difference_in_changes_between_members_as_percent_of_their_mean_size": 30.9}, "PBEsol against HSE06": {"on_each_member's_sign": {"agree": 2, "disagree": 0}, "on_each_pair's_order": {"agree": 1, "disagree": 0}, "mean_difference": -0.0525, "mean_absolute_difference_as_percent_of_the_mean_size": 10.0, "mean_absolute_difference_in_changes_between_members_as_percent_of_their_mean_size": 52.7}}}]}